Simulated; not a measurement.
{"material": "Fm-3m Ag(100) on I-4 ZnGa₂Te₄(100)", "family": "metals on semiconductors and insulators", "design": {"substrate": "ZnGa2Te4", "film": "Ag", "fit": 1}, "method": "One abrupt interface between two stoichiometric slabs in vacuum, at 0 K, with the film strained to the substrate. Indices are on the axes of each space group's standard setting. Each crystal was relaxed beforehand in r²SCAN+rVV10 in VASP. The learned potential PET-MAD ranked its faces and endings, and with D3 chose the arrangement, and but for magnetic metals and some other magnets set the film's thinning and inner displacements and each slab's far face, which DFT holds as they are. r²SCAN+rVV10 in our DFT code (PAW, 480 eV, dipole correction) relaxed up to 6 Å on each side of the interface, and the same atoms of each slab alone, for up to three pairs of endings. The values are those of the pair with the highest work of separation less the cost of its two cuts, which is the potential's less what the bare slabs gain in DFT. Band edges are those of the unstrained bulk crystals in HSE06, plus any spin–orbit shift from r²SCAN in VASP, lined up by the atoms' potentials in each slab's middle, and followed to the interface along any field there.", "check_against_measurements": {"summary": "The barriers were compared with published measurements on 249 pairs, whatever face was measured and with a pair's two barriers related by its measured gap, and were 0.45 eV off for electrons and 0.53 for holes (root mean square), with the largest misses on wide gaps. Their differences between two substrates under one metal beat predicting none, though for electrons only narrowly without the gaps of over 5 eV, but those between two metals on one substrate didn't: they were 0.44 eV off against 0.38, though 70% of those measured at 0.2 eV or more had the right sign. The works were compared with those of 62 pairs, mostly from liquid drops on ceramics or glass and then raised by 28% (the median by which the solid metals' calculated surface energies exceed their liquids' measured surface tensions), and were 0.76 J/m² too high on average, most of all on nitrides, SiC and diamond, and their differences were worse than predicting none (1.04 against 0.54 J/m²). The dipole is unchecked. Where two metals' barriers were calculated to differ by 0.65 eV or more, the measured difference was typically a third of that, so a ranking of metals is the calculation's, and may not hold in real contacts. The 25 electron barriers that were calculated at 0.6 eV or less, with 1.5 eV or more for holes, were 0.5 eV too low on average. About a fifth of the library was added after this comparison: most of its magnets, ordered alloys and semimetals, every crystal of over 24 atoms, and those with Pr, Nd or a noble gas. Eleven electron barriers with those metals, seven of them Cr's, were then 0.77 eV off, or 0.43 without Cr on BN, which was 2.2 eV too low. Three more were stopped unfinished.", "properties": {"electron barrier": {"bar": "missed, with an error in a change of substrate of 0.63 eV, against a bar of 0.40 and 1.31 for predicting no change", "least_change_taken_as_resolved": "0.65 eV"}, "hole barrier": {"bar": "missed, with an error in a change of substrate of 0.80 eV, against a bar of 0.40 and 1.71 for predicting no change", "least_change_taken_as_resolved": "0.8 eV"}}, "failed": {"a barrier's change between two metals on one substrate": "an error of 0.44 eV, against a bar of 0.40 and 0.38 for predicting no change", "work of separation": "an error in a change of 1.04 J/m², against a bar of 0.45 and 0.54 for predicting no change"}}, "known_limit": "Against measurements of liquid metals on crystals with a gap, this method's works of separation did worse than predicting no change. They are those of ideal, clean faces, and can be many times the measured ones, above all on diamond, SiC and nitrides. Our DFT code often warns that a k-mesh, which is shifted off Γ, lacks the crystal's symmetry. For 107 bulk crystals with that warning, the HSE06 gaps were within 0.1 eV of VASP's. Its effect on the slabs is untested.", "warnings": ["Nothing tests how far the two crystals would react in time, or whether this interface could be grown. Other faces, endings or oxygen contents can give very different values."], "caution": "Some of these results are doubtful; see the notes after them.", "substrate": {"formula": "ZnGa2Te4", "space_group": "I-4", "lattice_lengths_A": [5.977, 5.977, 11.822], "face": "(100)", "cells_in_the_ending": 1, "outer_planes_before_relaxing": "Te₂, ZnGa₂ at 1.6 Å, Te₄ at 3.1 Å (the cut goes through a plane of Te₄, and leaves it partly filled, with Te₂)", "on_the_relaxed_bare_face": "each element's outermost atom lies at a depth of 0.0 Å for Te, 1.5 Å for Ga and 2.0 Å for Zn", "hse06_gap_eV": 1.54, "r2scan_rvv10_gap_without_spin_orbit_coupling_eV": 1.39, "spin_orbit_coupling_included": true, "bare_ionisation_energy_eV": 5.7, "bare_electron_affinity_eV": 4.16}, "film": {"formula": "Ag", "space_group": "Fm-3m", "lattice_lengths_A": [4.083, 4.083, 4.083], "face": "(100)", "cells_in_the_ending": 1, "outer_planes_before_relaxing": "Ag, Ag at 2.0 Å", "note": "The lattice lengths are the unstrained crystal's, and the bare levels the strained film's.", "bare_work_function_eV": 4.23}, "fit": "8 cells of Ag(100) on 1 of ZnGa₂Te₄(100), with [011] along [010], in 70.7 Å² and 104 atoms; the film is strained by +3.5% and +2.4% in the plane and −4.1% along its normal", "values": {"electron_barrier_eV": 0.79, "hole_barrier_eV": 0.75, "work_of_separation_J_per_m2": 0.82, "shortest_distance_across_A": 2.7, "interface_dipole_eV": -0.72}, "standard_errors": {}, "definitions": {"electron_barrier_eV": "The substrate's conduction edge less the Fermi level.", "hole_barrier_eV": "The Fermi level less the substrate's valence edge.", "work_of_separation_J_per_m2": "The energy to part the interface into two relaxed slabs, with the film still strained.", "shortest_distance_across_A": "The shortest distance between an atom of the substrate and one of the film.", "interface_dipole_eV": "How far joining raises the film's levels against the substrate's, from where a common vacuum level puts them."}, "search": ["the learned potential PET-MAD, with D3's dispersion, relaxed 32 placings, and has a work of separation of 0.82 J/m² for this one", "ZnGa₂Te₄ ends, before relaxing and in one cell of its face, in Te₂, ZnGa₂ at 1.6 Å, Te₄ at 3.1 Å (the cut goes through a plane of Te₄, and leaves it partly filled, with Te₂)"], "other_endings": [], "bonding": "shortest distance across 2.70 Å (Ag–Ga, the film's atom first); contacts within 1.17 times their covalent radii and 0.7 Å of both atoms' shortest: Ag–Ga 1.4 per nm² at 2.70 Å, Ag–Te 11.3 per nm² at 2.79–3.02 Å", "structure": {"cell_A": [[5.977, 0.0, 0.0], [0.0, 11.822, 0.0], [0.0, 0.0, 50.4]], "symbols": "Te Te Zn Ga Ga Te Te Te Te Zn Ga Ga Te Te Te Te Zn Ga Ga Te Te Te Te Zn Ga Ga Te Te Te Te Zn Ga Ga Te Te Te Te Zn Ga Ga Te Te Te Te Zn Ga Ga Te Te Te Te Zn Ga Ga Te Te Ag Ag Ag Ag Ag Ag Ag Ag Ag Ag Ag Ag Ag Ag Ag Ag Ag Ag Ag Ag Ag Ag Ag Ag Ag Ag Ag Ag Ag Ag Ag Ag Ag Ag Ag Ag Ag Ag Ag Ag Ag Ag Ag Ag Ag Ag Ag Ag", "substrate_atoms": 56, "positions_from_the_learned_potential_A": [[4.54, 7.31, 7.42], [1.43, 10.42, 7.51], [3.37, 6.39, 9.44], [2.61, 11.37, 9.51], [5.94, 8.8, 8.93], [1.42, 1.61, 10.51], [4.58, 4.33, 10.53], [4.48, 10.18, 10.77], [1.5, 7.57, 10.78], [0.01, 0.04, 12.16], [0.01, 5.9, 12.15], [3.0, 2.97, 12.15], [4.4, 7.49, 13.54], [1.6, 10.25, 13.56], [1.39, 4.33, 13.73], [4.57, 1.58, 13.75], [2.99, 5.91, 15.14], [2.99, 11.82, 15.14], [5.98, 8.87, 15.14], [1.41, 1.58, 16.53], [4.58, 4.33, 16.55], [4.38, 10.25, 16.72], [1.58, 7.49, 16.74], [5.98, 11.82, 18.13], [5.98, 5.91, 18.13], [2.99, 2.96, 18.13], [4.4, 7.49, 19.52], [1.6, 10.25, 19.54], [1.39, 4.33, 19.71], [4.57, 1.58, 19.73], [2.99, 5.91, 21.12], [2.99, 11.82, 21.12], [5.98, 8.87, 21.12], [1.41, 1.58, 22.51], [4.58, 4.33, 22.53], [4.38, 10.25, 22.7], [1.58, 7.49, 22.71], [5.98, 11.82, 24.11], [5.98, 5.91, 24.11], [2.99, 2.96, 24.11], [4.4, 7.49, 25.5], [1.6, 10.25, 25.52], [1.39, 4.33, 25.69], [4.57, 1.58, 25.7], [2.91, 5.98, 27.13], [3.05, 11.74, 27.05], [0.05, 8.81, 27.1], [1.49, 1.64, 28.28], [4.7, 4.57, 28.48], [4.37, 10.13, 28.71], [1.5, 7.51, 28.82], [5.83, 0.21, 29.57], [5.5, 6.36, 30.44], [3.09, 3.07, 29.8], [1.53, 4.47, 31.36], [4.39, 1.38, 31.38], [1.37, 7.5, 42.98], [5.85, 8.98, 41.06], [1.37, 7.5, 39.1], [5.85, 8.96, 37.14], [1.34, 7.48, 35.13], [5.84, 9.0, 33.17], [1.37, 4.54, 42.98], [5.85, 6.02, 41.06], [1.37, 4.54, 39.1], [5.85, 6.04, 37.16], [1.32, 4.6, 35.17], [5.73, 6.2, 33.06], [1.37, 1.59, 42.98], [5.85, 3.06, 41.06], [1.37, 1.59, 39.1], [5.86, 3.08, 37.15], [1.36, 1.57, 35.24], [5.86, 3.05, 33.22], [1.37, 10.45, 42.98], [5.85, 0.11, 41.06], [1.37, 10.45, 39.1], [5.86, 0.08, 37.16], [1.39, 10.41, 35.2], [5.96, 11.82, 33.3], [4.36, 7.5, 42.98], [2.86, 8.98, 41.06], [4.36, 7.5, 39.1], [2.86, 8.96, 37.15], [4.34, 7.51, 35.16], [2.85, 8.98, 33.22], [4.36, 4.54, 42.98], [2.86, 6.02, 41.06], [4.36, 4.54, 39.1], [2.86, 6.03, 37.13], [4.4, 4.6, 35.17], [2.91, 6.12, 33.15], [4.36, 1.59, 42.98], [2.86, 3.06, 41.06], [4.36, 1.59, 39.1], [2.87, 3.09, 37.12], [4.39, 1.58, 35.24], [2.88, 3.05, 33.41], [4.36, 10.45, 42.98], [2.86, 0.11, 41.06], [4.36, 10.45, 39.1], [2.88, 0.1, 37.15], [4.37, 10.43, 35.19], [2.81, 0.02, 33.27]], "relaxed_positions_A": [[4.54, 7.31, 7.42], [1.43, 10.42, 7.51], [3.37, 6.39, 9.44], [2.61, 11.37, 9.51], [5.94, 8.8, 8.93], [1.42, 1.61, 10.51], [4.58, 4.33, 10.53], [4.48, 10.18, 10.77], [1.5, 7.57, 10.78], [0.01, 0.04, 12.16], [0.01, 5.9, 12.15], [3.0, 2.97, 12.15], [4.4, 7.49, 13.54], [1.6, 10.25, 13.56], [1.39, 4.33, 13.73], [4.57, 1.58, 13.75], [2.99, 5.91, 15.14], [2.99, 11.82, 15.14], [5.98, 8.87, 15.14], [1.41, 1.58, 16.53], [4.58, 4.33, 16.55], [4.38, 10.25, 16.72], [1.58, 7.49, 16.74], [5.98, 11.82, 18.13], [5.98, 5.91, 18.13], [2.99, 2.96, 18.13], [4.4, 7.49, 19.52], [1.6, 10.25, 19.54], [1.39, 4.33, 19.71], [4.57, 1.58, 19.73], [2.99, 5.91, 21.12], [2.99, 11.82, 21.12], [5.98, 8.87, 21.12], [1.41, 1.58, 22.51], [4.58, 4.33, 22.53], [4.38, 10.25, 22.7], [1.58, 7.49, 22.71], [5.98, 11.82, 24.11], [5.98, 5.91, 24.11], [2.99, 2.96, 24.11], [4.4, 7.49, 25.5], [1.6, 10.25, 25.52], [1.39, 4.33, 25.69], [4.57, 1.58, 25.7], [2.92, 5.97, 27.15], [3.05, 11.74, 27.06], [0.06, 8.8, 27.1], [1.48, 1.62, 28.28], [4.71, 4.57, 28.48], [4.38, 10.13, 28.71], [1.51, 7.5, 28.81], [5.83, 0.22, 29.6], [5.42, 6.41, 30.46], [3.07, 3.1, 29.78], [1.52, 4.5, 31.35], [4.37, 1.4, 31.38], [1.37, 7.5, 43.0], [5.85, 8.98, 41.09], [1.37, 7.5, 39.12], [5.85, 8.97, 37.16], [1.36, 7.48, 35.16], [5.85, 9.0, 33.2], [1.37, 4.54, 43.0], [5.85, 6.02, 41.09], [1.37, 4.54, 39.12], [5.85, 6.04, 37.17], [1.32, 4.59, 35.19], [5.73, 6.17, 33.13], [1.37, 1.59, 43.0], [5.85, 3.06, 41.09], [1.37, 1.59, 39.12], [5.86, 3.08, 37.17], [1.37, 1.57, 35.24], [5.87, 3.05, 33.23], [1.37, 10.46, 43.0], [5.85, 0.11, 41.09], [1.37, 10.45, 39.12], [5.86, 0.09, 37.18], [1.39, 10.41, 35.2], [5.96, 11.83, 33.29], [4.36, 7.5, 43.0], [2.86, 8.98, 41.09], [4.36, 7.5, 39.12], [2.86, 8.96, 37.17], [4.34, 7.51, 35.18], [2.85, 8.98, 33.23], [4.36, 4.54, 43.0], [2.86, 6.02, 41.09], [4.36, 4.54, 39.12], [2.86, 6.03, 37.15], [4.4, 4.59, 35.19], [2.9, 6.11, 33.17], [4.36, 1.59, 43.0], [2.86, 3.06, 41.09], [4.36, 1.59, 39.12], [2.87, 3.09, 37.14], [4.39, 1.58, 35.24], [2.88, 3.06, 33.41], [4.36, 10.46, 43.0], [2.86, 0.11, 41.09], [4.36, 10.45, 39.12], [2.88, 0.09, 37.17], [4.36, 10.43, 35.2], [2.81, 0.01, 33.26]], "largest_force_eV_per_A": 0.039}, "notes_on_the_results": {"warnings": ["ZnGa₂Te₄'s bare levels, and so the dipole, are those of its partly filled plane, and may be far from a real surface's. So may the line-up, where the crystals hardly bond."]}, "run_times": ["structure search with the learned potential PET-MAD and D3 (104 atoms): 201 s on 16 vCPUs (AMD EPYC).", "r²SCAN+rVV10 potentials and edges of a bulk crystal in our DFT code (7 atoms): 7 s on 16 vCPUs (AMD EPYC).", "HSE06 band edges of a bulk crystal in our DFT code (7 atoms): 13 s on 16 vCPUs (AMD EPYC).", "r²SCAN+rVV10 relaxation of a slab in our DFT code, 3 runs (48 to 104 atoms): 54 to 245 s each on 16 vCPUs (AMD EPYC, Intel Xeon).", "r²SCAN+rVV10 single point of a slab in our DFT code (104 atoms): 250 s on 60 vCPUs (Intel Xeon).", "r²SCAN+rVV10 single point of a slab in our DFT code, 2 runs (48 to 56 atoms): 40 to 87 s each on 16 vCPUs (AMD EPYC)."]}